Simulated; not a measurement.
{"material": "Cmce CoGe₂(110) on I-42d ZnSiAs₂(101)", "family": "metals on semiconductors and insulators", "design": {"substrate": "ZnSiAs2", "film": "CoGe2", "fit": 1}, "method": "One abrupt interface between two stoichiometric slabs in vacuum, at 0 K, with the film strained to the substrate. Indices are on the axes of each space group's standard setting. Each crystal was relaxed beforehand in r²SCAN+rVV10 in VASP. The learned potential PET-MAD ranked its faces and endings, and with D3 chose the arrangement, and but for magnetic metals and some other magnets set the film's thinning and inner displacements and each slab's far face, which DFT holds as they are. r²SCAN+rVV10 in our DFT code (PAW, 480 eV, dipole correction) relaxed up to 6 Å on each side of the interface, and the same atoms of each slab alone, for up to three pairs of endings. The values are those of the pair with the highest work of separation less the cost of its two cuts, which is the potential's less what the bare slabs gain in DFT. That pair's bare film is then compared, by its shape, with a table, made once beforehand, of the substrates that this library's calculations relaxed for the same cut of its face. Here the most like of them lies clearly above the lowest in a cell that tiles this one, of those with no more paired anions. So the film is also started from that lowest slab, strained to fit, and relaxed and run in the same way as the search's. It ends 0.22 J/m² lower, so the work of separation, the film's bare levels and the dipole are that film's. Band edges are those of the unstrained bulk crystals in HSE06, plus any spin–orbit shift, lined up by the atoms' potentials in each slab's middle, and followed to the interface along any field there. The spin–orbit shifts of ZnSiAs₂ are from r²SCAN in VASP.", "check_against_measurements": {"summary": "The barriers were compared with published measurements on 249 pairs, whatever face was measured and with a pair's two barriers related by its measured gap, and were 0.45 eV off for electrons and 0.53 for holes (root mean square), with the largest misses on wide gaps. Their differences between two substrates under one metal beat predicting none, though for electrons only narrowly without the gaps of over 5 eV, but those between two metals on one substrate didn't: they were 0.44 eV off against 0.38, though 70% of those measured at 0.2 eV or more had the right sign. The works were compared with those of 62 pairs, mostly from liquid drops on ceramics or glass and then raised by 28% (the median by which the solid metals' calculated surface energies exceed their liquids' measured surface tensions), and were 0.76 J/m² too high on average, most of all on nitrides, SiC and diamond, and their differences were worse than predicting none (1.04 against 0.54 J/m²). The dipole is unchecked. Where two metals' barriers were calculated to differ by 0.65 eV or more, the measured difference was typically a third of that, so a ranking of metals is the calculation's, and may not hold in real contacts. The 25 electron barriers that were calculated at 0.6 eV or less, with 1.5 eV or more for holes, were 0.5 eV too low on average. About a fifth of the library was added after this comparison: most of its magnets, ordered alloys and semimetals, every crystal of over 24 atoms, and those with Pr, Nd or a noble gas. Eleven electron barriers with those metals, seven of them Cr's, were then 0.77 eV off, or 0.43 without Cr on BN, which was 2.2 eV too low. Three more were stopped unfinished.", "properties": {"electron barrier": {"bar": "missed, with an error in a change of substrate of 0.63 eV, against a bar of 0.40 and 1.31 for predicting no change", "least_change_taken_as_resolved": "0.65 eV"}, "hole barrier": {"bar": "missed, with an error in a change of substrate of 0.80 eV, against a bar of 0.40 and 1.71 for predicting no change", "least_change_taken_as_resolved": "0.8 eV"}}, "failed": {"a barrier's change between two metals on one substrate": "an error of 0.44 eV, against a bar of 0.40 and 0.38 for predicting no change", "work of separation": "an error in a change of 1.04 J/m², against a bar of 0.45 and 0.54 for predicting no change"}}, "known_limit": "Against measurements of liquid metals on crystals with a gap, this method's works of separation did worse than predicting no change. They are those of ideal, clean faces, and can be many times the measured ones, above all on diamond, SiC and nitrides. Our DFT code often warns that a k-mesh, which is shifted off Γ, lacks the crystal's symmetry. For 107 bulk crystals with that warning, the HSE06 gaps were within 0.1 eV of VASP's. Its effect on the slabs is untested.", "warnings": ["Nothing tests how far the two crystals would react in time, or whether this interface could be grown. Other faces, endings or oxygen contents can give very different values."], "caution": "Some of these results are doubtful; see the notes after them.", "substrate": {"formula": "ZnSiAs2", "space_group": "I-42d", "lattice_lengths_A": [5.592, 5.592, 10.902], "face": "(101)", "cells_in_the_ending": 2, "outer_planes_before_relaxing": "Zn, As at 0.6 Å, Zn at 1.2 Å, As₂ at 1.9 Å", "on_the_relaxed_bare_face": "each element's outermost atom lies at a depth of 0.0 Å for As, 0.5 Å for Zn and 2.0 Å for Si", "hse06_gap_eV": 1.69, "r2scan_rvv10_gap_without_spin_orbit_coupling_eV": 1.37, "spin_orbit_coupling_included": true, "bare_ionisation_energy_eV": 5.19, "bare_electron_affinity_eV": 3.5}, "film": {"formula": "CoGe2", "space_group": "Cmce", "lattice_lengths_A": [10.748, 5.582, 5.584], "face": "(110)", "cells_in_the_ending": 1, "outer_planes_before_relaxing": "Co, Ge₂ at 0.6 Å, CoGe at 1.3 Å, CoGe at 2.4 Å", "on_the_relaxed_bare_face": "each element's outermost atom lies at a depth of 0.0 Å for Co and 0.3 Å for Ge", "note": "The lattice lengths are the unstrained crystal's, and the bare levels the strained film's.", "bare_work_function_eV": 4.61}, "fit": "2 cells of CoGe₂(110) on 2 of ZnSiAs₂(101), with [001] along [010], in 68.5 Å² and 140 atoms; the film is strained by +1.2% and +0.1% in the plane and −0.3% along its normal", "values": {"electron_barrier_eV": 1.13, "hole_barrier_eV": 0.56, "work_of_separation_J_per_m2": 1.65, "shortest_distance_across_A": 2.25, "interface_dipole_eV": -0.02}, "standard_errors": {}, "definitions": {"electron_barrier_eV": "The substrate's conduction edge less the Fermi level.", "hole_barrier_eV": "The Fermi level less the substrate's valence edge.", "work_of_separation_J_per_m2": "The energy to part the interface into two relaxed slabs, with the film still strained.", "shortest_distance_across_A": "The shortest distance between an atom of the substrate and one of the film.", "interface_dipole_eV": "How far joining raises the film's levels against the substrate's, from where a common vacuum level puts them."}, "search": ["the learned potential PET-MAD, with D3's dispersion, relaxed 96 placings of 3 pairs of endings, and has a work of separation of 1.81 J/m² for this one, against its own bare slabs", "ZnSiAs₂(101) is made neutral by a partly filled outer plane, and ends, before relaxing and in 2 cells of its face, in Zn, As at 0.6 Å, Zn at 1.2 Å, As₂ at 1.9 Å", "CoGe₂ ends, before relaxing and in one cell of its face, in Co, Ge₂ at 0.6 Å, CoGe at 1.3 Å, CoGe at 2.4 Å"], "other_endings": ["with CoGe₂ ending in CoGe, Ge₂ at 0.8 Å, CoGe at 1.5 Å, CoGe at 2.6 Å, the search's own cells rank 0.40 J/m² behind in the same DFT, and that pair was taken no further", "with CoGe₂ ending in Ge, CoGe at 1.0 Å, Ge₂ at 1.7 Å, CoGe at 2.4 Å, the search's own cells rank 1.00 J/m² behind in the same DFT, and that pair was taken no further"], "bonding": "shortest distance across 2.25 Å (Co–Si, the film's atom first); contacts within 1.17 times their covalent radii and 0.7 Å of both atoms' shortest: Co–Si 2.9 per nm² at 2.25–2.27 Å, Co–As 5.8 per nm² at 2.35–2.52 Å, Co–Zn 2.9 per nm² at 2.41–2.46 Å, Ge–Zn 2.9 per nm² at 2.44–2.71 Å, Ge–As 4.4 per nm² at 2.52–2.59 Å", "structure": {"cell_A": [[5.592, 0.0, 0.0], [0.0, 12.252, 0.0], [0.0, 0.0, 50.4]], "symbols": "Zn As Zn As As Si Si As As Si Si As As Zn Zn As As Zn Zn As As Si Si As As Si Si As As Zn Zn As As Zn Zn As As Si Si As As Si Si As As Zn Zn As As Zn Zn As As Si Si As As Si Si As As Zn Zn As As Zn Zn As As Si Si As As Si Si As As Zn As Zn Ge Ge Co Ge Ge Co Ge Ge Co Ge Ge Co Ge Ge Co Ge Ge Co Ge Ge Co Ge Ge Co Ge Ge Co Ge Ge Co Ge Ge Co Ge Ge Co Ge Ge Co Ge Ge Co Ge Ge Co Ge Ge Co Ge Ge Co Ge Ge Co Ge Ge Co Ge Ge Co", "substrate_atoms": 80, "positions_from_the_learned_potential_A": [[0.09, 0.06, 7.12], [1.81, 1.49, 6.6], [0.43, 3.08, 7.84], [4.02, 11.01, 8.1], [1.57, 5.23, 8.01], [2.78, 0.74, 8.62], [0.32, 6.82, 9.14], [1.38, 8.84, 9.05], [4.14, 2.59, 9.3], [5.56, 10.58, 9.88], [2.82, 4.46, 9.86], [1.4, 0.14, 10.47], [4.14, 6.33, 10.51], [0.02, 2.03, 11.16], [2.72, 8.25, 11.09], [4.25, 10.02, 11.77], [1.48, 3.9, 11.75], [2.8, 11.87, 12.38], [5.59, 5.75, 12.38], [4.19, 1.5, 13.07], [1.4, 7.63, 13.07], [2.8, 3.32, 13.62], [5.59, 9.45, 13.62], [1.33, 11.3, 14.25], [4.12, 5.17, 14.25], [5.59, 0.9, 14.87], [2.8, 7.02, 14.87], [1.4, 2.71, 15.43], [4.19, 8.84, 15.43], [5.59, 4.6, 16.11], [2.8, 10.72, 16.11], [4.26, 0.32, 16.73], [1.47, 6.45, 16.73], [2.8, 2.17, 17.36], [5.59, 8.3, 17.36], [4.19, 4.05, 18.04], [1.4, 10.18, 18.04], [2.8, 5.87, 18.6], [5.59, 12.0, 18.6], [1.33, 1.6, 19.22], [4.12, 7.72, 19.22], [5.59, 3.45, 19.84], [2.8, 9.57, 19.84], [1.4, 5.27, 20.4], [4.19, 11.39, 20.4], [5.59, 7.15, 21.09], [2.8, 1.02, 21.09], [4.26, 2.87, 21.71], [1.47, 9.0, 21.71], [2.8, 4.72, 22.33], [5.59, 10.85, 22.33], [4.19, 6.61, 23.02], [1.4, 0.48, 23.02], [2.8, 8.42, 23.58], [5.59, 2.3, 23.58], [1.33, 4.15, 24.2], [4.12, 10.27, 24.2], [5.59, 6.0, 24.82], [2.8, 12.13, 24.82], [1.4, 7.82, 25.38], [4.19, 1.69, 25.38], [0.02, 9.72, 26.06], [2.83, 3.57, 26.01], [4.24, 5.43, 26.66], [1.46, 11.56, 26.72], [2.83, 7.3, 27.24], [5.54, 1.19, 27.38], [4.23, 9.14, 28.0], [1.47, 3.06, 27.91], [2.87, 10.97, 28.56], [0.03, 4.8, 28.45], [1.33, 6.67, 29.04], [3.89, 0.73, 29.22], [0.03, 8.52, 29.82], [2.36, 2.49, 30.05], [1.17, 10.66, 30.16], [4.51, 3.81, 30.33], [2.96, 5.89, 30.61], [4.35, 7.59, 31.7], [0.02, 0.68, 30.88], [4.63, 1.49, 43.8], [2.16, 1.16, 43.2], [0.45, 11.9, 42.81], [4.67, 9.98, 42.49], [1.88, 10.01, 42.39], [0.5, 8.1, 41.72], [4.18, 0.4, 41.53], [1.38, 12.17, 40.67], [3.29, 10.65, 40.46], [4.68, 8.76, 39.92], [1.9, 8.73, 39.89], [3.28, 0.68, 39.32], [5.2, 11.37, 39.1], [2.4, 10.88, 38.22], [0.49, 9.32, 37.99], [4.68, 1.31, 37.44], [1.9, 1.29, 37.42], [0.49, 11.62, 36.89], [4.18, 10.06, 36.69], [1.39, 9.57, 35.77], [3.28, 8.01, 35.5], [4.7, 12.21, 35.02], [1.92, 12.2, 35.06], [3.3, 10.28, 34.49], [5.21, 8.85, 34.21], [2.35, 8.35, 33.15], [0.58, 0.59, 33.23], [4.66, 11.06, 32.6], [2.02, 11.08, 32.55], [0.46, 9.18, 31.96], [4.63, 7.62, 43.8], [2.16, 7.28, 43.2], [0.45, 5.77, 42.81], [4.67, 3.86, 42.49], [1.88, 3.88, 42.39], [0.5, 1.97, 41.72], [4.18, 6.52, 41.53], [1.38, 6.04, 40.67], [3.29, 4.52, 40.46], [4.68, 2.63, 39.92], [1.9, 2.61, 39.89], [3.28, 6.8, 39.32], [5.2, 5.24, 39.1], [2.4, 4.76, 38.22], [0.49, 3.2, 37.99], [4.68, 7.43, 37.44], [1.9, 7.41, 37.42], [0.51, 5.49, 36.85], [4.17, 3.94, 36.63], [1.33, 3.48, 35.72], [3.31, 1.89, 35.51], [4.66, 6.15, 35.04], [1.9, 6.1, 34.93], [3.31, 4.15, 34.35], [5.16, 2.54, 34.07], [2.26, 2.23, 33.37], [0.4, 6.78, 33.14], [4.86, 4.75, 32.68], [1.87, 4.89, 32.53], [0.85, 2.84, 31.69]], "relaxed_positions_A": [[0.09, 0.06, 7.12], [1.81, 1.49, 6.6], [0.43, 3.08, 7.84], [4.02, 11.01, 8.1], [1.57, 5.23, 8.01], [2.78, 0.74, 8.62], [0.32, 6.82, 9.14], [1.38, 8.84, 9.05], [4.14, 2.59, 9.3], [5.56, 10.58, 9.88], [2.82, 4.46, 9.86], [1.4, 0.14, 10.47], [4.14, 6.33, 10.51], [0.02, 2.03, 11.16], [2.72, 8.25, 11.09], [4.25, 10.02, 11.77], [1.48, 3.9, 11.75], [2.8, 11.87, 12.38], [5.59, 5.75, 12.38], [4.19, 1.5, 13.07], [1.4, 7.63, 13.07], [2.8, 3.32, 13.62], [5.59, 9.45, 13.62], [1.33, 11.3, 14.25], [4.12, 5.17, 14.25], [5.59, 0.9, 14.87], [2.8, 7.02, 14.87], [1.4, 2.71, 15.43], [4.19, 8.84, 15.43], [5.59, 4.6, 16.11], [2.8, 10.72, 16.11], [4.26, 0.32, 16.73], [1.47, 6.45, 16.73], [2.8, 2.17, 17.36], [5.59, 8.3, 17.36], [4.19, 4.05, 18.04], [1.4, 10.18, 18.04], [2.8, 5.87, 18.6], [5.59, 12.0, 18.6], [1.33, 1.6, 19.22], [4.12, 7.72, 19.22], [5.59, 3.45, 19.84], [2.8, 9.57, 19.84], [1.4, 5.27, 20.4], [4.19, 11.39, 20.4], [5.59, 7.15, 21.09], [2.8, 1.02, 21.09], [4.26, 2.87, 21.71], [1.47, 9.0, 21.71], [2.8, 4.72, 22.33], [5.59, 10.85, 22.33], [4.19, 6.61, 23.02], [1.4, 0.48, 23.02], [2.8, 8.42, 23.58], [5.59, 2.3, 23.58], [1.33, 4.15, 24.2], [4.12, 10.27, 24.2], [5.59, 6.0, 24.82], [2.8, 12.13, 24.82], [1.4, 7.82, 25.38], [4.19, 1.69, 25.38], [0.03, 9.73, 26.06], [2.82, 3.57, 26.01], [4.23, 5.42, 26.66], [1.47, 11.56, 26.73], [2.86, 7.33, 27.24], [5.54, 1.19, 27.38], [4.27, 9.16, 28.03], [1.45, 3.05, 27.93], [2.88, 10.97, 28.58], [0.03, 4.81, 28.45], [1.33, 6.68, 29.01], [3.85, 0.76, 29.2], [0.05, 8.5, 29.85], [2.32, 2.52, 30.07], [1.19, 10.7, 30.22], [4.53, 3.78, 30.34], [2.93, 5.89, 30.57], [4.33, 7.55, 31.68], [-0.08, 0.72, 30.92], [4.63, 1.47, 43.82], [2.16, 1.13, 43.23], [0.45, 11.87, 42.83], [4.67, 9.95, 42.51], [1.88, 9.98, 42.42], [0.5, 8.07, 41.74], [4.18, 0.37, 41.56], [1.38, 12.14, 40.69], [3.29, 10.62, 40.48], [4.69, 8.73, 39.94], [1.9, 8.7, 39.92], [3.28, 0.65, 39.34], [5.2, 11.34, 39.12], [2.4, 10.85, 38.24], [0.49, 9.29, 38.02], [4.69, 1.28, 37.47], [1.9, 1.26, 37.45], [0.49, 11.57, 36.91], [4.17, 10.05, 36.69], [1.37, 9.56, 35.77], [3.28, 8.03, 35.5], [4.69, 12.22, 35.04], [1.92, 12.21, 35.09], [3.29, 10.29, 34.44], [5.19, 8.81, 34.22], [2.35, 8.33, 33.15], [0.56, 0.61, 33.24], [4.71, 11.04, 32.64], [1.92, 11.04, 32.61], [0.42, 9.16, 31.97], [4.63, 7.59, 43.82], [2.16, 7.25, 43.23], [0.45, 5.74, 42.83], [4.67, 3.83, 42.51], [1.88, 3.85, 42.42], [0.5, 1.94, 41.74], [4.18, 6.49, 41.56], [1.38, 6.01, 40.69], [3.29, 4.49, 40.48], [4.69, 2.6, 39.94], [1.9, 2.58, 39.92], [3.28, 6.77, 39.34], [5.2, 5.21, 39.12], [2.4, 4.73, 38.24], [0.49, 3.17, 38.02], [4.69, 7.4, 37.47], [1.9, 7.38, 37.45], [0.5, 5.45, 36.86], [4.17, 3.92, 36.65], [1.35, 3.47, 35.72], [3.32, 1.92, 35.51], [4.67, 6.14, 35.04], [1.9, 6.1, 34.96], [3.33, 4.15, 34.32], [5.19, 2.58, 34.07], [2.29, 2.21, 33.36], [0.43, 6.77, 33.12], [4.88, 4.76, 32.65], [1.89, 4.9, 32.54], [0.82, 2.86, 31.74]], "largest_force_eV_per_A": 0.056}, "notes_on_the_results": {"warnings": ["ZnSiAs₂'s bare levels, and so the dipole, are those of its partly filled plane, and may be far from a real surface's. So may the line-up, where the crystals hardly bond.", "The joined cell has rearranged, moving an atom of Zn in ZnSiAs₂ by 4.4 Å, and another search could end elsewhere.", "Alone, the slab of CoGe₂ has rearranged, moving an atom of Co by 2.2 Å. Its bare levels are that slab's, and the work is measured against it.", "The joined cell is the search's own, and wasn't started again from the lower bare film, so it may not be the lowest. A lower one would have a higher work, and could have another line-up and dipole.", "The comparison with measurements had each search's own bare slabs and joined cell, so it doesn't test a work that is found this way."]}, "run_times": ["structure search with the learned potential PET-MAD and D3 (140 atoms): 545 s on 16 vCPUs (AMD EPYC).", "r²SCAN+rVV10 potentials and edges of a bulk crystal in our DFT code (8 atoms): 8 s on 16 vCPUs (AMD EPYC).", "HSE06 band edges of a bulk crystal in our DFT code (8 atoms): 18 s on 16 vCPUs (Intel Xeon).", "r²SCAN+rVV10 relaxation of a slab in our DFT code, 7 runs (60 to 140 atoms): 86 to 903 s each on 16 vCPUs (AMD EPYC, Intel Xeon).", "r²SCAN+rVV10 single point of a slab in our DFT code, 3 runs (140 atoms): 343 to 417 s each on 60 vCPUs (Intel Xeon).", "r²SCAN+rVV10 single point of a slab in our DFT code, 4 runs (60 to 80 atoms): 105 to 491 s each on 16 vCPUs (Intel Xeon).", "r²SCAN+rVV10 relaxation of the film that starts from the table's slab in our DFT code (60 atoms): 81 s on 16 vCPUs (Intel Xeon).", "r²SCAN+rVV10 single point of the film that starts from the table's slab in our DFT code (60 atoms): 244 s on 16 vCPUs (Intel Xeon).", "HSE06 band edges of ZnSiAs₂, at listed points and over the zone, in our DFT code (8 atoms): 16 s on 16 vCPUs (AMD EPYC)."]}